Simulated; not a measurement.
{"material": "P6₃/mmc MoTe₂(0001) on P6₃mc CdS(10-10)", "family": "junctions of semiconductors and insulators", "design": {"substrate": "CdS", "film": "MoTe2", "fit": 1}, "method": "One abrupt interface between two stoichiometric slabs in vacuum, at 0 K, with the film strained to the substrate. Indices are on the axes of each space group's standard setting. Each crystal was relaxed beforehand in r²SCAN+rVV10 in VASP. The learned potential PET-MAD ranked its faces and endings, and with D3 chose the arrangement, and but for magnetic metals and some other magnets set the film's thinning and inner displacements and each slab's far face, which DFT holds as they are. r²SCAN+rVV10 in our DFT code (PAW, 480 eV, dipole correction) relaxed up to 6 Å on each side of the interface, and the same atoms of each slab alone, for up to three pairs of endings. The values are those of the pair with the highest work of separation less the cost of its two cuts, which is the potential's less what the bare slabs gain in DFT. Band edges are those of the unstrained bulk crystals in HSE06, plus any spin–orbit shift from r²SCAN in VASP, lined up by the atoms' potentials in each slab's middle, and followed to the interface along any field there.", "check_against_measurements": {"summary": "The valence offsets were compared with published measurements on 103 pairs, whatever face was measured, and the conduction offsets on 40, many of them derived from measured gaps. They were 0.91 and 0.93 eV off (root mean square). Half of the valence offsets were within 0.38 eV, but 19 missed by over 1 eV, and the worst by 3.9 eV. Sorted afterwards, those with a face that is said to be made neutral by a partly filled plane, or with a warning of a field, did no better than predicting no change, and those with a gap of over 6 eV were about 1.2 eV off. The work and the dipole are unchecked. About a fifth of the library was added after this comparison: most of its magnets, ordered alloys and semimetals, every crystal of over 24 atoms, and those with Pr, Nd or a noble gas.", "properties": {"valence offset": {"bar": "missed, with a mean error in a change of 0.92 eV, against a bar of 0.35 and 1.76 for predicting no change", "least_change_taken_as_resolved": "0.95 eV"}, "conduction offset": {"bar": "missed, with a mean error in a change of 0.70 eV, against a bar of 0.35 and 1.42 for predicting no change", "least_change_taken_as_resolved": "0.95 eV"}}}, "warnings": ["Nothing tests how far the two crystals would react in time, or whether this interface could be grown. Other faces, endings or oxygen contents can give very different values."], "substrate": {"formula": "CdS", "space_group": "P6_3mc", "lattice_lengths_A": [4.149, 4.149, 6.761], "face": "(10-10)", "cells_in_the_ending": 1, "outer_planes_before_relaxing": "CdS, CdS at 1.2 Å", "on_the_relaxed_bare_face": "each element's outermost atom lies at a depth of 0.0 Å for S and 0.8 Å for Cd", "hse06_gap_eV": 2.19, "r2scan_rvv10_gap_without_spin_orbit_coupling_eV": 1.59, "spin_orbit_coupling_included": true, "bare_ionisation_energy_eV": 6.74, "bare_electron_affinity_eV": 4.55}, "film": {"formula": "MoTe2", "space_group": "P6_3/mmc", "lattice_lengths_A": [3.546, 3.546, 14.239], "face": "(0001)", "cells_in_the_ending": 1, "outer_planes_before_relaxing": "Te, Mo at 1.8 Å", "on_the_relaxed_bare_face": "each element's outermost atom lies at a depth of 0.0 Å for Te and 1.8 Å for Mo", "note": "The lattice lengths are the unstrained crystal's, and the bare levels the strained film's.", "hse06_gap_eV": 1.21, "r2scan_rvv10_gap_without_spin_orbit_coupling_eV": 0.9, "spin_orbit_coupling_included": true, "bare_ionisation_energy_eV": 5.06, "bare_electron_affinity_eV": 3.85}, "fit": "8 cells of MoTe₂(0001) on 3 of CdS(10-10), with [11-20] along [0001], in 84.2 Å² and 168 atoms; the film is strained by +1.3% and −4.7% in the plane and +1.6% along its normal", "values": {"valence_offset_eV": 1.18, "conduction_offset_eV": 0.2, "work_of_separation_J_per_m2": 0.28, "shortest_distance_across_A": 3.35, "interface_dipole_eV": -0.5, "alignment": "staggered (type II), with the lower conduction edge in CdS and the higher valence edge in MoTe₂"}, "standard_errors": {}, "definitions": {"valence_offset_eV": "The film's valence edge less the substrate's.", "conduction_offset_eV": "The film's conduction edge less the substrate's.", "work_of_separation_J_per_m2": "The energy to part the interface into two relaxed slabs, with the film still strained.", "shortest_distance_across_A": "The shortest distance between an atom of the substrate and one of the film.", "interface_dipole_eV": "How far joining raises the film's levels against the substrate's, from where a common vacuum level puts them."}, "search": ["the learned potential PET-MAD, with D3's dispersion, relaxed 32 placings, and has a work of separation of 0.34 J/m² for this one", "CdS ends, before relaxing and in one cell of its face, in CdS, CdS at 1.2 Å", "MoTe₂ ends, before relaxing and in one cell of its face, in Te, Mo at 1.8 Å"], "other_endings": [], "bonding": "shortest distance across 3.35 Å (Te–S, the film's atom first); contacts within 1.17 times their covalent radii and 0.7 Å of both atoms' shortest: none", "structure": {"cell_A": [[0.0, 6.761, 0.0], [-12.448, 0.0, 0.0], [0.0, 0.0, 61.44]], "symbols": "Cd S Cd S Cd S Cd S Cd S Cd S Cd S Cd S Cd S Cd S Cd S Cd S Cd S Cd S Cd S Cd S Cd S Cd S Cd S Cd S Cd S Cd S Cd S Cd S Cd S Cd S Cd S Cd S Cd S Cd S Cd S Cd S Cd S Cd S Cd S Cd S Te Mo Te Te Mo Te Te Mo Te Te Mo Te Te Mo Te Te Mo Te Te Mo Te Te Mo Te Te Mo Te Te Mo Te Te Mo Te Te Mo Te Te Mo Te Te Mo Te Te Mo Te Te Mo Te Te Mo Te Te Mo Te Te Mo Te Te Mo Te Te Mo Te Te Mo Te Te Mo Te Te Mo Te Te Mo Te Te Mo Te Te Mo Te Te Mo Te Te Mo Te Te Mo Te Te Mo Te Te Mo Te", "substrate_atoms": 72, "positions_from_the_learned_potential_A": [[-6.22, 6.3, 7.69], [-6.22, 4.02, 6.93], [-8.3, 3.36, 8.17], [-8.3, 0.77, 8.32], [-4.15, 6.71, 10.74], [-4.15, 4.18, 10.64], [-6.22, 3.38, 11.87], [-6.22, 0.84, 11.87], [-6.22, 0.0, 14.26], [-6.22, 4.22, 14.26], [-8.3, 3.38, 15.46], [-8.3, 0.84, 15.46], [-4.15, 0.0, 17.86], [-4.15, 4.22, 17.86], [-6.22, 3.38, 19.05], [-6.22, 0.84, 19.05], [-6.22, 0.0, 21.45], [-6.22, 4.22, 21.45], [-8.3, 3.36, 22.6], [-8.3, 0.82, 22.65], [-4.13, 6.74, 25.04], [-4.16, 4.16, 25.05], [-6.23, 2.97, 25.77], [-6.22, 0.59, 26.26], [-2.07, 6.3, 7.69], [-2.07, 4.02, 6.93], [-4.15, 3.36, 8.17], [-4.15, 0.77, 8.32], [-12.45, 6.71, 10.74], [-12.45, 4.18, 10.64], [-2.07, 3.38, 11.87], [-2.07, 0.84, 11.87], [-2.07, 0.0, 14.26], [-2.07, 4.22, 14.26], [-4.15, 3.38, 15.46], [-4.15, 0.84, 15.46], [-0.0, 0.0, 17.86], [-0.0, 4.22, 17.86], [-2.07, 3.38, 19.05], [-2.07, 0.84, 19.05], [-2.07, 0.0, 21.45], [-2.07, 4.22, 21.45], [-4.15, 3.36, 22.59], [-4.15, 0.82, 22.64], [-0.02, 0.01, 24.99], [-0.0, 4.18, 25.07], [-2.08, 3.04, 25.83], [-2.05, 0.65, 26.27], [-10.37, 6.3, 7.69], [-10.37, 4.02, 6.93], [-12.45, 3.36, 8.17], [-12.45, 0.77, 8.32], [-8.3, 6.71, 10.74], [-8.3, 4.18, 10.64], [-10.37, 3.38, 11.87], [-10.37, 0.84, 11.87], [-10.37, 0.0, 14.26], [-10.37, 4.22, 14.26], [-12.45, 3.38, 15.46], [-12.45, 0.84, 15.46], [-8.3, 0.0, 17.86], [-8.3, 4.22, 17.86], [-10.37, 3.38, 19.05], [-10.37, 0.84, 19.05], [-10.37, 0.0, 21.45], [-10.37, 4.22, 21.45], [-12.45, 3.39, 22.62], [-0.0, 0.85, 22.61], [-8.33, 6.75, 25.05], [-8.3, 4.16, 25.05], [-10.37, 3.05, 25.87], [-10.42, 0.66, 26.25], [-7.51, 0.25, 54.51], [-6.45, 5.32, 52.69], [-7.51, 0.25, 50.88], [-6.41, 5.33, 47.36], [-7.47, 0.26, 45.55], [-6.41, 5.33, 43.73], [-7.47, 0.26, 40.13], [-6.41, 5.33, 38.32], [-7.47, 0.26, 36.5], [-6.34, 5.32, 33.02], [-7.38, 0.25, 31.21], [-6.35, 5.32, 29.37], [-4.4, 5.32, 54.51], [-3.34, 3.63, 52.69], [-4.4, 5.32, 50.88], [-3.3, 3.64, 47.36], [-4.36, 5.33, 45.55], [-3.3, 3.64, 43.73], [-4.36, 5.33, 40.13], [-3.3, 3.64, 38.32], [-4.36, 5.33, 36.5], [-3.21, 3.64, 32.99], [-4.3, 5.31, 31.19], [-3.23, 3.63, 29.34], [-7.51, 3.63, 54.51], [-6.45, 1.94, 52.69], [-7.51, 3.63, 50.88], [-6.41, 1.95, 47.36], [-7.47, 3.64, 45.55], [-6.41, 1.95, 43.73], [-7.47, 3.64, 40.13], [-6.41, 1.95, 38.32], [-7.47, 3.64, 36.5], [-6.34, 1.96, 33.01], [-7.42, 3.65, 31.2], [-6.35, 1.97, 29.41], [-4.4, 1.94, 54.51], [-3.34, 0.25, 52.69], [-4.4, 1.94, 50.88], [-3.3, 0.26, 47.36], [-4.36, 1.95, 45.55], [-3.3, 0.26, 43.73], [-4.36, 1.95, 40.13], [-3.3, 0.26, 38.32], [-4.36, 1.95, 36.5], [-3.23, 0.25, 32.98], [-4.29, 1.96, 31.19], [-3.27, 0.24, 29.38], [-1.29, 0.25, 54.51], [-0.23, 5.32, 52.69], [-1.29, 0.25, 50.88], [-0.19, 5.33, 47.36], [-1.25, 0.26, 45.55], [-0.19, 5.33, 43.73], [-1.25, 0.26, 40.13], [-0.19, 5.33, 38.32], [-1.25, 0.26, 36.5], [-0.12, 5.33, 32.96], [-1.19, 0.26, 31.15], [-0.12, 5.33, 29.32], [-10.62, 5.32, 54.51], [-9.57, 3.63, 52.69], [-10.62, 5.32, 50.88], [-9.52, 3.64, 47.36], [-10.58, 5.33, 45.55], [-9.52, 3.64, 43.73], [-10.58, 5.33, 40.13], [-9.53, 3.64, 38.32], [-10.58, 5.33, 36.5], [-9.47, 3.63, 32.99], [-10.52, 5.31, 31.16], [-9.45, 3.63, 29.32], [-1.29, 3.63, 54.51], [-0.23, 1.94, 52.69], [-1.29, 3.63, 50.88], [-0.19, 1.95, 47.36], [-1.25, 3.64, 45.55], [-0.19, 1.95, 43.73], [-1.25, 3.64, 40.13], [-0.19, 1.95, 38.32], [-1.25, 3.64, 36.5], [-0.12, 1.94, 32.96], [-1.17, 3.64, 31.14], [-0.11, 1.94, 29.32], [-10.62, 1.94, 54.51], [-9.57, 0.25, 52.69], [-10.62, 1.94, 50.88], [-9.52, 0.26, 47.36], [-10.58, 1.95, 45.55], [-9.52, 0.26, 43.73], [-10.58, 1.95, 40.13], [-9.53, 0.26, 38.32], [-10.58, 1.95, 36.5], [-9.46, 0.25, 32.98], [-10.51, 1.95, 31.16], [-9.41, 0.24, 29.39]], "relaxed_positions_A": [[-6.22, 6.3, 7.69], [-6.22, 4.02, 6.93], [-8.3, 3.36, 8.17], [-8.3, 0.77, 8.32], [-4.15, 6.71, 10.74], [-4.15, 4.18, 10.64], [-6.22, 3.38, 11.87], [-6.22, 0.84, 11.87], [-6.22, 0.0, 14.26], [-6.22, 4.22, 14.26], [-8.3, 3.38, 15.46], [-8.3, 0.84, 15.46], [-4.15, 0.0, 17.86], [-4.15, 4.22, 17.86], [-6.22, 3.38, 19.05], [-6.22, 0.84, 19.05], [-6.22, 0.0, 21.45], [-6.22, 4.22, 21.45], [-8.3, 3.36, 22.62], [-8.3, 0.82, 22.63], [-4.13, 6.74, 25.05], [-4.16, 4.16, 25.04], [-6.23, 2.98, 25.79], [-6.22, 0.6, 26.25], [-2.07, 6.3, 7.69], [-2.07, 4.02, 6.93], [-4.15, 3.36, 8.17], [-4.15, 0.77, 8.32], [-12.45, 6.71, 10.74], [-12.45, 4.18, 10.64], [-2.07, 3.38, 11.87], [-2.07, 0.84, 11.87], [-2.07, 0.0, 14.26], [-2.07, 4.22, 14.26], [-4.15, 3.38, 15.46], [-4.15, 0.84, 15.46], [0.0, 0.0, 17.86], [0.0, 4.22, 17.86], [-2.07, 3.38, 19.05], [-2.07, 0.84, 19.05], [-2.07, 0.0, 21.45], [-2.07, 4.22, 21.45], [-4.15, 3.36, 22.61], [-4.15, 0.82, 22.63], [-0.01, 0.01, 24.99], [-0.0, 4.19, 25.07], [-2.08, 3.04, 25.84], [-2.05, 0.66, 26.26], [-10.37, 6.3, 7.69], [-10.37, 4.02, 6.93], [-12.45, 3.36, 8.17], [-12.45, 0.77, 8.32], [-8.3, 6.71, 10.74], [-8.3, 4.18, 10.64], [-10.37, 3.38, 11.87], [-10.37, 0.84, 11.87], [-10.37, 0.0, 14.26], [-10.37, 4.22, 14.26], [-12.45, 3.38, 15.46], [-12.45, 0.84, 15.46], [-8.3, 0.0, 17.86], [-8.3, 4.22, 17.86], [-10.37, 3.38, 19.05], [-10.37, 0.84, 19.05], [-10.37, 0.0, 21.45], [-10.37, 4.22, 21.45], [-12.45, 3.38, 22.64], [-0.0, 0.84, 22.59], [-8.32, 6.75, 25.05], [-8.3, 4.17, 25.05], [-10.37, 3.06, 25.92], [-10.42, 0.66, 26.24], [-7.46, 0.25, 54.52], [-6.4, 5.32, 52.71], [-7.46, 0.25, 50.89], [-6.36, 5.33, 47.37], [-7.42, 0.26, 45.56], [-6.36, 5.33, 43.74], [-7.42, 0.26, 40.15], [-6.36, 5.33, 38.33], [-7.42, 0.26, 36.51], [-6.34, 5.33, 33.03], [-7.38, 0.26, 31.21], [-6.35, 5.32, 29.38], [-4.35, 5.32, 54.52], [-3.29, 3.63, 52.71], [-4.35, 5.32, 50.89], [-3.24, 3.64, 47.37], [-4.3, 5.33, 45.56], [-3.25, 3.64, 43.74], [-4.31, 5.33, 40.15], [-3.25, 3.64, 38.33], [-4.31, 5.33, 36.51], [-3.21, 3.63, 33.0], [-4.31, 5.31, 31.2], [-3.23, 3.63, 29.36], [-7.46, 3.63, 54.52], [-6.4, 1.94, 52.71], [-7.46, 3.63, 50.89], [-6.36, 1.95, 47.37], [-7.42, 3.64, 45.56], [-6.36, 1.95, 43.74], [-7.42, 3.64, 40.15], [-6.36, 1.95, 38.33], [-7.42, 3.64, 36.51], [-6.34, 1.96, 33.02], [-7.43, 3.66, 31.22], [-6.35, 1.98, 29.42], [-4.35, 1.94, 54.52], [-3.29, 0.25, 52.71], [-4.35, 1.94, 50.89], [-3.24, 0.26, 47.37], [-4.3, 1.95, 45.56], [-3.25, 0.26, 43.74], [-4.31, 1.95, 40.15], [-3.25, 0.26, 38.33], [-4.31, 1.95, 36.51], [-3.22, 0.25, 32.99], [-4.29, 1.96, 31.2], [-3.28, 0.24, 29.39], [-1.23, 0.25, 54.52], [-0.18, 5.32, 52.71], [-1.24, 0.25, 50.89], [-0.13, 5.33, 47.37], [-1.19, 0.26, 45.56], [-0.13, 5.33, 43.74], [-1.2, 0.26, 40.15], [-0.14, 5.33, 38.33], [-1.2, 0.26, 36.51], [-0.13, 5.33, 32.98], [-1.19, 0.25, 31.15], [-0.12, 5.33, 29.33], [-10.57, 5.32, 54.52], [-9.51, 3.63, 52.71], [-10.57, 5.32, 50.89], [-9.47, 3.64, 47.37], [-10.53, 5.33, 45.56], [-9.47, 3.64, 43.74], [-10.53, 5.33, 40.15], [-9.47, 3.64, 38.33], [-10.53, 5.33, 36.51], [-9.49, 3.63, 33.0], [-10.53, 5.32, 31.17], [-9.46, 3.63, 29.35], [-1.23, 3.63, 54.52], [-0.18, 1.94, 52.71], [-1.24, 3.63, 50.89], [-0.13, 1.95, 47.37], [-1.19, 3.64, 45.56], [-0.13, 1.95, 43.74], [-1.2, 3.64, 40.15], [-0.14, 1.95, 38.33], [-1.2, 3.64, 36.51], [-0.12, 1.94, 32.97], [-1.18, 3.64, 31.16], [-0.11, 1.95, 29.34], [-10.57, 1.94, 54.52], [-9.51, 0.25, 52.71], [-10.57, 1.94, 50.89], [-9.47, 0.26, 47.37], [-10.53, 1.95, 45.56], [-9.47, 0.26, 43.74], [-10.53, 1.95, 40.15], [-9.47, 0.26, 38.33], [-10.53, 1.95, 36.51], [-9.46, 0.25, 32.99], [-10.52, 1.94, 31.16], [-9.4, 0.25, 29.4]], "largest_force_eV_per_A": 0.036}, "run_times": ["structure search with the learned potential PET-MAD and D3 (168 atoms): 144 s on 16 vCPUs (AMD EPYC).", "r²SCAN+rVV10 potentials and edges of a bulk crystal in our DFT code, 2 runs (4 to 6 atoms): 4 to 5 s each on 16 vCPUs (AMD EPYC, Intel Xeon).", "HSE06 band edges of a bulk crystal in our DFT code, 2 runs (4 to 6 atoms): 23 to 31 s each on 16 vCPUs (Intel Xeon).", "r²SCAN+rVV10 relaxation of a slab in our DFT code, 3 runs (72 to 168 atoms): 47 to 565 s each on 16 vCPUs (AMD EPYC).", "r²SCAN+rVV10 single point of a slab in our DFT code, 3 runs (72 to 168 atoms): 41 to 323 s each on 16 vCPUs (AMD EPYC)."]}